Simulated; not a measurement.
{"formula": "Sc12Pt6Bi", "space_group": "Im-3", "property": "plasma frequency and Fermi velocity", "method": {"name": "r²SCAN", "program": "The DFT code and BoltzTraP2 26.3.1", "known_error": "In our tests on 28 metals, its plasma frequencies missed the measured ones by 13% in the median and were mostly too high, most of all in the magnets Fe and FeSn, at 1.7 and 2.6 times the measured."}, "notes": ["BoltzTraP2 interpolated the bands from 213 irreducible k-points. The sums over the Fermi surface are at 300 K, without spin–orbit coupling. The plasma frequency is Drude's, unscreened. All electrons are taken to have one mean free path λ, which isn't calculated. Correlations that make electrons heavier are left out."], "structure": {"cell": {"a": 9.347}, "sites": [["Sc", "24g", 0, 0.1836, 0.2961], ["Pt", "12e", 0.144, 0, 0.5], ["Bi", "2a", 0, 0, 0]], "relaxed_in": "r²SCAN", "starting_structure": "a guess, made by putting other elements into a known structure and scaling its cell"}, "values": {"plasma_frequency_eV": 1.61, "rms_fermi_velocity_1e5_m_per_s": 2.17, "resistivity_times_mean_free_path_1e-16_ohm_m2": 46.3}, "ground_state": {"method": "r²SCAN", "program": "dft", "energy_above_hull_meV_per_atom": 142, "magnetic_order": "none"}, "notes_on_the_results": {"notes": ["On their own k-mesh, these sums have 0.45 states per eV and atom at the Fermi level."]}, "run_times": {"this_property": ["r²SCAN single point with band energies, 7 runs (19 atoms, 5×5×5 k-mesh): from 4 s (bands at 18 k-points) to 59 s (bands at 320 k-points) on 16 vCPUs, summing to 3.1 min.", "BoltzTraP2, band interpolation and Boltzmann transport, 4 runs (19 atoms): from 2 s (9 bands, 18 irreducible k-points) to 3 s (10 bands, 213 irreducible k-points) on 4 vCPUs (AMD EPYC), summing to 10 s.", "Together these used 51 vCPU-minutes."]}}